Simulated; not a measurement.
{"series": "Wet etching by F⁻, with 3 further water molecules: MH₂(OH)–M′H₃", "what_changes": "the elements M and M′", "about": "These values are gathered from the members' own records, and the series may have further members that aren't given here. A pair of members is compared in the methods that have both. The methods disagree on it if two put it in opposite orders, each by more than any stated margin, and it's otherwise too close to tell if one is within that margin. Signs are counted likewise. A percentage is null where the mean size is within the margin. Agreement between methods doesn't show that they're right.", "quantities": [{"quantity": "the free-energy barrier at 25 °C, in kJ/mol, as the largest rise from the separate reactants, their complex or an intermediate", "methods_and_checks": ["Each cluster is a free molecule, whose name gives the bond that breaks after a dash, or as atoms 1 and 2 of its SMILES, and one step's rate isn't a film's etch rate. The functionals' values are def2-TZVPD single points by PySCF 2.15.1, in SMD water unless another continuum is named, on B3LYP-D4's structures, which a learned potential proposed, and with B3LYP-D4's vibrations. Any CCSD(T) is Psi4 1.11's DLPNO, with MP2's correction to the basis limit and ωB97M-V's solvation. The separate reactants are the cluster alone, and the etchant with its waters, each at 1 mol/L but for water, which is pure. Every method's barrier is along the path whose top is the lowest found by ωB97M-V, though it may start from a minimum beside that path, and every method's highest free energy is on that same path, which needn't be the lowest by the other methods. These calculations missed their check against measurements. ωB97M-V's barriers are 13 kJ/mol (17%) off on average for molecules in water, and order 49 of 53 clearly different pairs rightly, but its differences are about as far off as the measured ones are large. Against films' etch rates it's 27 kJ/mol (30%) off for Si, Ge and their compounds, and 44 (54%) too low for metals' oxides. It orders only 24 of 35 clear pairs of films rightly, and wrongly makes nitride faster than silica in dilute HF, and Ge slower than Si in H₂O₂."], "members": [{"member": "SiH₂(OH)–SiH₃", "note": "Associative.", "ωB97M-V": 48.2, "PBE0-D3(BJ)": 52.6, "r²SCAN-D4": 47.5, "LC-ωPBE-D3(BJ)": 70.6, "CCSD(T)": 58.2, "ωB97M-V in C-PCM": 41.5}, {"member": "SiH₂(OH)–GeH₃", "note": "Associative. Its record lists a doubt.", "ωB97M-V": 31.6, "PBE0-D3(BJ)": 37.3, "r²SCAN-D4": 30.6, "LC-ωPBE-D3(BJ)": 59.1, "CCSD(T)": 35.4, "ωB97M-V in C-PCM": 29.9}, {"member": "GeH₂(OH)–SiH₃", "note": "Associative.", "ωB97M-V": 136.4, "PBE0-D3(BJ)": 136.5, "r²SCAN-D4": 133.5, "LC-ωPBE-D3(BJ)": 155.1, "CCSD(T)": 157.5, "ωB97M-V in C-PCM": 126.5}, {"member": "GeH₂(OH)–GeH₃", "note": "Associative.", "ωB97M-V": 126.7, "PBE0-D3(BJ)": 127.7, "r²SCAN-D4": 110.2, "LC-ωPBE-D3(BJ)": 141.2, "ωB97M-V in C-PCM": 106.1}, {"member": "SiH₂(OH)–SnH₃", "note": "Associative. Its record lists a doubt.", "ωB97M-V": 35.0, "PBE0-D3(BJ)": 40.1, "r²SCAN-D4": 34.4, "LC-ωPBE-D3(BJ)": 42.2, "CCSD(T)": 41.8, "ωB97M-V in C-PCM": 28.9}, {"member": "GeH₂(OH)–SnH₃", "note": "Direct.", "ωB97M-V": 122.7, "PBE0-D3(BJ)": 123.4, "r²SCAN-D4": 104.5, "LC-ωPBE-D3(BJ)": 134.7, "ωB97M-V in C-PCM": 100.9}], "agreement": {"margin": 4.0, "all methods": {"on_each_member's_sign": {"agree": 6, "disagree": 0}, "on_each_pair's_order": {"agree": 13, "disagree": 1, "too_close_to_tell": 1}}, "PBE0-D3(BJ) against ωB97M-V": {"on_each_member's_sign": {"agree": 6, "disagree": 0}, "on_each_pair's_order": {"agree": 13, "disagree": 0, "too_close_to_tell": 2}, "mean_difference": 2.83, "mean_absolute_difference_as_percent_of_the_mean_size": 3.4, "mean_absolute_difference_in_changes_between_members_as_percent_of_their_mean_size": 5.1}, "r²SCAN-D4 against ωB97M-V": {"on_each_member's_sign": {"agree": 6, "disagree": 0}, "on_each_pair's_order": {"agree": 13, "disagree": 0, "too_close_to_tell": 2}, "mean_difference": -6.65, "mean_absolute_difference_as_percent_of_the_mean_size": 8.0, "mean_absolute_difference_in_changes_between_members_as_percent_of_their_mean_size": 15.7}, "LC-ωPBE-D3(BJ) against ωB97M-V": {"on_each_member's_sign": {"agree": 6, "disagree": 0}, "on_each_pair's_order": {"agree": 13, "disagree": 0, "too_close_to_tell": 2}, "mean_difference": 17.0, "mean_absolute_difference_as_percent_of_the_mean_size": 20.4, "mean_absolute_difference_in_changes_between_members_as_percent_of_their_mean_size": 15.7}, "ωB97M-V in C-PCM against ωB97M-V": {"on_each_member's_sign": {"agree": 6, "disagree": 0}, "on_each_pair's_order": {"agree": 13, "disagree": 0, "too_close_to_tell": 2}, "mean_difference": -11.1, "mean_absolute_difference_as_percent_of_the_mean_size": 13.3, "mean_absolute_difference_in_changes_between_members_as_percent_of_their_mean_size": 16.8}, "CCSD(T) against ωB97M-V": {"on_each_member's_sign": {"agree": 4, "disagree": 0}, "on_each_pair's_order": {"agree": 5, "disagree": 0, "too_close_to_tell": 1}, "mean_difference": 10.4, "mean_absolute_difference_as_percent_of_the_mean_size": 16.6, "mean_absolute_difference_in_changes_between_members_as_percent_of_their_mean_size": 16.8}}}, {"quantity": "the path's highest free energy above the separate reactants at 25 °C, in kJ/mol", "methods_and_checks": ["Each cluster is a free molecule, whose name gives the bond that breaks after a dash, or as atoms 1 and 2 of its SMILES, and one step's rate isn't a film's etch rate. The functionals' values are def2-TZVPD single points by PySCF 2.15.1, in SMD water unless another continuum is named, on B3LYP-D4's structures, which a learned potential proposed, and with B3LYP-D4's vibrations. Any CCSD(T) is Psi4 1.11's DLPNO, with MP2's correction to the basis limit and ωB97M-V's solvation. The separate reactants are the cluster alone, and the etchant with its waters, each at 1 mol/L but for water, which is pure. Every method's barrier is along the path whose top is the lowest found by ωB97M-V, though it may start from a minimum beside that path, and every method's highest free energy is on that same path, which needn't be the lowest by the other methods. These calculations missed their check against measurements. ωB97M-V's barriers are 13 kJ/mol (17%) off on average for molecules in water, and order 49 of 53 clearly different pairs rightly, but its differences are about as far off as the measured ones are large. Against films' etch rates it's 27 kJ/mol (30%) off for Si, Ge and their compounds, and 44 (54%) too low for metals' oxides. It orders only 24 of 35 clear pairs of films rightly, and wrongly makes nitride faster than silica in dilute HF, and Ge slower than Si in H₂O₂."], "members": [{"member": "SiH₂(OH)–SiH₃", "ωB97M-V": 48.2, "PBE0-D3(BJ)": 52.6, "r²SCAN-D4": 47.5, "LC-ωPBE-D3(BJ)": 70.6, "CCSD(T)": 58.2, "ωB97M-V in C-PCM": 41.5}, {"member": "SiH₂(OH)–GeH₃", "ωB97M-V": 31.6, "PBE0-D3(BJ)": 37.3, "r²SCAN-D4": 30.6, "LC-ωPBE-D3(BJ)": 59.1, "CCSD(T)": 35.4, "ωB97M-V in C-PCM": 29.9}, {"member": "GeH₂(OH)–SiH₃", "ωB97M-V": 136.4, "PBE0-D3(BJ)": 136.5, "r²SCAN-D4": 133.5, "LC-ωPBE-D3(BJ)": 155.1, "CCSD(T)": 157.5, "ωB97M-V in C-PCM": 126.5}, {"member": "GeH₂(OH)–GeH₃", "ωB97M-V": 126.7, "PBE0-D3(BJ)": 127.7, "r²SCAN-D4": 110.2, "LC-ωPBE-D3(BJ)": 141.2, "ωB97M-V in C-PCM": 106.1}, {"member": "SiH₂(OH)–SnH₃", "ωB97M-V": 35.0, "PBE0-D3(BJ)": 40.1, "r²SCAN-D4": 34.4, "LC-ωPBE-D3(BJ)": 42.2, "CCSD(T)": 41.8, "ωB97M-V in C-PCM": 28.9}, {"member": "GeH₂(OH)–SnH₃", "ωB97M-V": 122.7, "PBE0-D3(BJ)": 123.4, "r²SCAN-D4": 104.5, "LC-ωPBE-D3(BJ)": 134.7, "ωB97M-V in C-PCM": 100.9}], "agreement": {"margin": 4.0, "all methods": {"on_each_member's_sign": {"agree": 6, "disagree": 0}, "on_each_pair's_order": {"agree": 13, "disagree": 1, "too_close_to_tell": 1}}, "PBE0-D3(BJ) against ωB97M-V": {"on_each_member's_sign": {"agree": 6, "disagree": 0}, "on_each_pair's_order": {"agree": 13, "disagree": 0, "too_close_to_tell": 2}, "mean_difference": 2.83, "mean_absolute_difference_as_percent_of_the_mean_size": 3.4, "mean_absolute_difference_in_changes_between_members_as_percent_of_their_mean_size": 5.1}, "r²SCAN-D4 against ωB97M-V": {"on_each_member's_sign": {"agree": 6, "disagree": 0}, "on_each_pair's_order": {"agree": 13, "disagree": 0, "too_close_to_tell": 2}, "mean_difference": -6.65, "mean_absolute_difference_as_percent_of_the_mean_size": 8.0, "mean_absolute_difference_in_changes_between_members_as_percent_of_their_mean_size": 15.7}, "LC-ωPBE-D3(BJ) against ωB97M-V": {"on_each_member's_sign": {"agree": 6, "disagree": 0}, "on_each_pair's_order": {"agree": 13, "disagree": 0, "too_close_to_tell": 2}, "mean_difference": 17.0, "mean_absolute_difference_as_percent_of_the_mean_size": 20.4, "mean_absolute_difference_in_changes_between_members_as_percent_of_their_mean_size": 15.7}, "ωB97M-V in C-PCM against ωB97M-V": {"on_each_member's_sign": {"agree": 6, "disagree": 0}, "on_each_pair's_order": {"agree": 13, "disagree": 0, "too_close_to_tell": 2}, "mean_difference": -11.1, "mean_absolute_difference_as_percent_of_the_mean_size": 13.3, "mean_absolute_difference_in_changes_between_members_as_percent_of_their_mean_size": 16.8}, "CCSD(T) against ωB97M-V": {"on_each_member's_sign": {"agree": 4, "disagree": 0}, "on_each_pair's_order": {"agree": 5, "disagree": 0, "too_close_to_tell": 1}, "mean_difference": 10.4, "mean_absolute_difference_as_percent_of_the_mean_size": 16.6, "mean_absolute_difference_in_changes_between_members_as_percent_of_their_mean_size": 16.8}}}]}